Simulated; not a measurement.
{"series": "The size of an interstitial Ag in crystals with a gap, at the charge +1", "what_changes": "the host", "about": "These values are gathered from the members' own records, and the series may have further members that aren't given here. A pair of members is compared in the methods that have both. The methods disagree on it if two put it in opposite orders, each by more than any stated margin, and it's otherwise too close to tell if one is within that margin. Signs are counted likewise. A percentage is null where the mean size is within the margin. Agreement between methods doesn't show that they're right.", "quantities": [{"quantity": "the relaxation volume with the Fermi level tied to the conduction band's edge, in Å³", "methods_and_checks": ["Plane-wave PAW DFT, from supercells' stresses, with each method on its own lattice. Against measurements, and as a share of their mean size, HSE06 missed the volumes of 12 dopants in Si, Ge, GaAs and diamond by 20% on average, the pressure shifts of 16 levels in Si, Ge, GaAs and InP by 19%, and the traceless dipoles of 6 defects in Si and diamond by 26%, with every clear sign right. Most of those levels' shifts are largely the band's own. No other host was checked, and so no oxide or nitride."], "members": [{"member": "4H-SiC", "HSE06": 18.8, "DD-r²SCAN": 19.1, "r²SCAN": 19.4}, {"member": "monoclinic HfO2", "HSE06": 11.1, "DD-r²SCAN": 12.5, "r²SCAN": 12.4}, {"member": "silicon", "HSE06": 11.6, "DD-r²SCAN": 11.4, "r²SCAN": 11.4}, {"member": "wurtzite GaN", "HSE06": 25.6, "DD-r²SCAN": 25.1, "r²SCAN": 25.6}, {"member": "zinc-blende GaAs", "HSE06": 36.5, "DD-r²SCAN": 36.1, "r²SCAN": 36.0}, {"member": "α-Al2O3", "note": "The search met a lower arrangement of the same atoms, as another defect or with the host rebuilt, so this one is only metastable.", "HSE06": 26.7, "DD-r²SCAN": 26.1, "r²SCAN": 26.9}, {"member": "α-quartz", "note": "This volume may depend on the supercell."}, {"member": "β-Si3N4", "HSE06": 6.3, "DD-r²SCAN": 6.3, "r²SCAN": 6.5}]}]}